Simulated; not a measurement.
{"property": "how strain changes a point defect's energies", "host": "α-Al2O3", "formula": "Al2O3", "defect": "C on a site of O paired with an interstitial Cu", "symbol": "C_O–Cu_i", "method": "Plane-wave PAW DFT, in a supercell of 190 sites with one k-point away from Γ, Gaussian smearing of 0.01 eV and no symmetry, at 0 K and without vibrations, dispersion or spin–orbit coupling. Each charge starts from its own lowest site, structure and spin, which a search of many sites, rebonded shapes and random moves had found in r²SCAN and HSE06, without strain and with an older build. HSE06 relaxed the atoms to 0.005 eV/Å without strain, and to 0.01 at each strain of the series. DD-r²SCAN and r²SCAN each moved the atoms again, without strain. Each method has its own lattice and elastic constants, and its cutoff's middle is 510 eV in HSE06, 570 eV in DD-r²SCAN and 570 eV in r²SCAN. DD-r²SCAN is a dielectric-dependent global hybrid on r²SCAN, whose 32.2% of exact exchange is the inverse of r²SCAN's optical permittivity. G₀W₀ gives only the slope of the host's gap, on r²SCAN's orbitals and lattice and among 4×4×4 k-points. Each relaxed cell was searched for lower electronic states, with an open shell's net spin held. A strained one starts from the unstrained structure and magnetic order, so another form may come lower under strain. Dipoles come from the stress less the perfect supercell's, averaged over the defect's own symmetry. Charged formation energies have Kumagai and Oba's correction, with r²SCAN's static permittivity and its slope in the strain. Their dipoles take the band edge's own slope, in place of the program's estimated offset.", "known_error": "Against measurements, and as a share of their mean size, HSE06 missed the volumes of 12 dopants in Si, Ge, GaAs and diamond by 20% on average, the pressure shifts of 16 levels in Si, Ge, GaAs and InP by 19%, and the traceless dipoles of 6 defects in Si and diamond by 26%, with every clear sign right. Most of those levels' shifts are largely the band's own. No other host was checked, and so no oxide or nitride.", "definitions": "Strain and stress are positive in tension. The conventional cell's a lies along x and its b in the plane of x and y, and tensors are listed as xx, yy, zz, yz, xz and xy. The elastic dipole is minus the formation energy's slope in the strain, with the atoms' chemical potentials fixed. The relaxation volume is that energy's slope in the pressure, where 1 Å³ is 6.24 meV/GPa. It's the crystal's change of volume at a fixed number of sites. An atom's listed neighbours are only its nearest, and may leave out bonds that are over about a tenth longer. A charged defect's values depend on where its electrons go, and have the Fermi level tied to the valence band's top unless they name the conduction band. Where a strain splits either edge, dipoles and slopes take its mean, while the series takes the highest valence state and the lowest conduction one. Under biaxial strain the crystal is a film on the named plane with a free face, and under uniaxial stress a bar along the named direction with free sides, both by linear elasticity. Slopes are for the printed orientation under each equivalent plane or direction. The series takes at each sign the one that lowers the energy most, as if the defect could turn. Each charge is oriented and turned by itself, so the difference of two charges' printed slopes needn't be a level's. The values hold only for the printed form and its copies under the host's symmetry. Any form on an unlike site or along an unlike bond wasn't strained, though it can lie close in energy and have slopes of the other sign.", "notes": ["At the charge +1: Another spin lay close in the search, so the spin is uncertain.", "By the search it can also take the charge -3, +3, +4, +5, +7 and +8, at which it wasn't strained.", "All the methods share a supercell and k-point that needn't have the host's symmetry. Where an unpaired electron has nearly equal orbitals to choose from, that can pick one or turn the dipole."], "host_crystal": {"space_group": "R-3c", "a_b_c_Å": {"HSE06": [4.753, 4.753, 12.98], "DD-r²SCAN": [4.719, 4.719, 12.89], "r²SCAN": [4.759, 4.759, 12.996]}, "volume_per_atom_Å3": {"HSE06": 8.46, "DD-r²SCAN": 8.29, "r²SCAN": 8.5}, "bulk_modulus_GPa": {"HSE06": 258, "DD-r²SCAN": 277, "r²SCAN": 255}, "elastic_constants_in_HSE06_GPa": {"C11": 500, "C12": 166, "C13": 121, "C14": 21, "C24": -21, "C33": 503, "C44": 150, "C56": 21, "C66": 167}, "band_gap_eV": {"HSE06": 8.17, "DD-r²SCAN": 10.51, "r²SCAN": 7.15}, "gap_under_pressure_meV_per_GPa": {"HSE06": 51.3, "DD-r²SCAN": 50.2, "r²SCAN": 49.6, "G₀W₀": 56.8}, "dipole_to_add_per_unit_charge_for_the_conduction_band_in_HSE06_eV": [17.6, 17.6, 5.3, 0.0, 0.0, 0.0]}, "states": [{"charge": 1, "net_spin_μB": 2, "structure_in_HSE06": {"point_group_within_0.04_Å": "1", "in_words": "One C has 1 Cu at 1.89 Å and 4 Al at 1.96 to 2.11 Å, and lies on a site of O, which in the perfect crystal has 4 neighbours at a mean 1.91 Å. One Cu lies between the sites, with 1 C at 1.89 Å, 5 O at 1.97 to 2.11 Å and 2 Al at 2.21 to 2.27 Å. The host's other largest moves are Al by 0.37 Å. The largest moments, in μB, are 0.74 on C and 0.56 on Cu.", "nearest_atoms_Å": ["Cu -0.33 -0.71 0.53", "C 0.33 0.71 -0.53", "Al 2.04 0.73 0.42", "Al -0.51 -0.66 -1.67", "O 0.50 -2.16 -0.53", "O -1.16 -2.11 1.69", "Al -0.43 2.04 -1.84", "O 1.28 -0.64 1.82", "O -1.30 0.70 1.74", "O -2.14 -0.78 -0.55", "Al -0.36 2.13 0.87", "Al -0.41 -0.67 2.80"]}, "Bader_charges_and_volumes_in_HSE06": "C -1.95 e and 13.3 Å³; Cu +0.82 e and 7.7 Å³; the perfect host's Al +2.59 e and 3.1 Å³; the perfect host's O -1.72 e and 12.0 Å³", "elastic_dipole_eV": {"HSE06": [16.8, 14.8, 39.1, 1.9, 5.6, 1.4], "DD-r²SCAN": [17.4, 16.0, 41.3, 1.9, 6.0, 1.6], "r²SCAN": [17.1, 14.8, 39.0, 1.9, 5.5, 1.2]}, "relaxation_volume_Å3": {"HSE06": 15.0, "DD-r²SCAN": 14.7, "r²SCAN": 15.2}, "relaxation_volume_with_the_Fermi_level_at_the_conduction_band_Å3": {"HSE06": 23.2, "DD-r²SCAN": 22.8, "r²SCAN": 23.1}, "slopes_of_the_formation_energy": {"meV_per_%_of_biaxial_strain": {"(0 0 1)": {"HSE06": -127, "DD-r²SCAN": -135, "r²SCAN": -135}}, "meV_per_%_of_strain_under_uniaxial_stress": {"[1 0 0]": {"HSE06": -54, "DD-r²SCAN": -53, "r²SCAN": -59}, "[0 1 0]": {"HSE06": -34, "DD-r²SCAN": -37, "r²SCAN": -38}, "[1 1 0]": {"HSE06": -46, "DD-r²SCAN": -53, "r²SCAN": -46}}}}, {"charge": 0, "net_spin_μB": 1, "structure_in_HSE06": {"point_group_within_0.04_Å": "1", "in_words": "One Cu lies between the sites, with 1 C at 1.90 Å, 5 O at 2.03 to 2.10 Å, 2 Al at 2.21 to 2.23 Å and 1 Al at 2.74 Å. One C has 4 Al at 1.89 to 1.99 Å and 1 Cu at 1.90 Å, and lies on a site of O, which in the perfect crystal has 4 neighbours at a mean 1.91 Å. The host's other largest moves are Al by 0.33 Å. The largest moments, in μB, are 0.42 on Cu and 0.25 on C.", "nearest_atoms_Å": ["C -0.37 0.70 -0.53", "Cu 0.37 -0.70 0.53", "Al -2.07 0.63 0.29", "Al 0.32 -0.69 -1.67", "Al 0.40 1.97 -1.81", "Al 0.29 2.03 0.79", "O 1.11 -2.20 1.67", "O 1.30 0.67 1.75", "O 2.11 -0.84 -0.56", "O -1.32 -0.71 1.78", "O -0.58 -2.22 -0.56", "Al 0.35 -0.73 2.76"]}, "Bader_charges_and_volumes_in_HSE06": "Cu +0.72 e and 7.9 Å³; C -2.49 e and 14.1 Å³", "elastic_dipole_eV": {"HSE06": [23.0, 19.7, 32.9, 1.5, -2.5, 1.0], "DD-r²SCAN": [24.1, 20.5, 34.9, 1.5, -2.5, 0.9], "r²SCAN": [23.2, 19.9, 32.5, 1.6, -2.7, 1.1]}, "relaxation_volume_Å3": {"HSE06": 15.8, "DD-r²SCAN": 15.5, "r²SCAN": 15.9}, "slopes_of_the_formation_energy": {"meV_per_%_of_biaxial_strain": {"(0 0 1)": {"HSE06": -269, "DD-r²SCAN": -278, "r²SCAN": -278}}, "meV_per_%_of_strain_under_uniaxial_stress": {"[1 0 0]": {"HSE06": -113, "DD-r²SCAN": -119, "r²SCAN": -116}, "[0 1 0]": {"HSE06": -70, "DD-r²SCAN": -74, "r²SCAN": -72}, "[1 1 0]": {"HSE06": -100, "DD-r²SCAN": -101, "r²SCAN": -106}}}}, {"charge": -1, "net_spin_μB": 0, "structure_in_HSE06": {"point_group_within_0.1_Å": "1", "in_words": "One C has 4 Al at 1.86 to 1.95 Å and 1 Cu at 1.90 Å, and lies on a site of O, which in the perfect crystal has 4 neighbours at a mean 1.91 Å. One Cu lies between the sites, with 1 C at 1.90 Å, 4 O at 2.02 to 2.18 Å, 2 Al at 2.17 to 2.20 Å and 3 Al at 2.61 to 2.68 Å.", "nearest_atoms_Å": ["C -0.28 0.71 -0.56", "Cu 0.28 -0.71 0.56", "Al -1.95 0.62 0.25", "Al 0.49 1.93 -1.80", "Al 0.50 -0.70 -1.59", "Al 0.42 1.93 0.80", "O -1.24 -0.81 1.89", "O -0.49 -2.34 -0.54", "O 1.24 -2.28 1.71", "O 1.47 0.62 1.81", "Al 0.51 -0.80 2.75", "Al -1.93 -2.21 0.85"]}, "Bader_charges_and_volumes_in_HSE06": "C -2.76 e and 14.5 Å³; Cu +0.37 e and 8.9 Å³", "elastic_dipole_eV": {"HSE06": [31.0, 28.2, 29.1, -0.5, -1.8, -0.4], "DD-r²SCAN": [32.1, 29.3, 30.7, -0.4, -1.9, -0.5], "r²SCAN": [31.4, 28.4, 28.5, -0.7, -2.1, -0.2]}, "relaxation_volume_Å3": {"HSE06": 18.3, "DD-r²SCAN": 17.8, "r²SCAN": 18.4}, "relaxation_volume_with_the_Fermi_level_at_the_conduction_band_Å3": {"HSE06": 10.1, "DD-r²SCAN": 9.7, "r²SCAN": 10.5}, "slopes_of_the_formation_energy": {"meV_per_%_of_biaxial_strain": {"(0 0 1)": {"HSE06": -451, "DD-r²SCAN": -466, "r²SCAN": -463}}, "meV_per_%_of_strain_under_uniaxial_stress": {"[1 0 0]": {"HSE06": -177, "DD-r²SCAN": -183, "r²SCAN": -184}, "[0 1 0]": {"HSE06": -151, "DD-r²SCAN": -158, "r²SCAN": -152}, "[1 1 0]": {"HSE06": -146, "DD-r²SCAN": -152, "r²SCAN": -154}}}}], "levels": [{"transition": "(+1/0)", "above_the_valence_band_eV": {"HSE06": 3.59, "DD-r²SCAN": 4.87, "r²SCAN": 2.91}, "growth_of_its_distance_from_the_valence_band_meV_per_GPa": {"HSE06": 5, "DD-r²SCAN": 5, "r²SCAN": 5}, "growth_of_its_distance_from_the_conduction_band_meV_per_GPa": {"HSE06": 46, "DD-r²SCAN": 45, "r²SCAN": 45}}, {"transition": "(0/-1)", "above_the_valence_band_eV": {"HSE06": 5.01, "DD-r²SCAN": 6.27, "r²SCAN": 4.36}, "growth_of_its_distance_from_the_valence_band_meV_per_GPa": {"HSE06": 15, "DD-r²SCAN": 14, "r²SCAN": 16}, "growth_of_its_distance_from_the_conduction_band_meV_per_GPa": {"HSE06": 36, "DD-r²SCAN": 36, "r²SCAN": 34}}], "agreement_of_the_methods": "Each of the defect's volumes and slopes has 3 methods. Of the 21 that aren't close to zero, they agree on every sign, and their range is a median 5% of the largest size. They agree on the order of the charges' volumes.", "series_in_HSE06": {"hydrostatic_pressure": {"volume_change_%": [-1.5, 0.0, 1.5], "pressure_GPa": [3.99, 0.0, -3.74], "band_gap_eV": [8.369, 8.17, 7.973], "charge_+1": {"change_in_formation_energy_meV": [367, 0, -356], "the_same_at_the_conduction_band_meV": [566, 0, -554], "mean_distance_from_C_to_its_1_nearest_Cu_Å": [1.883, 1.889, 1.896], "mean_distance_from_Cu_to_its_1_nearest_C_Å": [1.883, 1.889, 1.896]}, "charge_0": {"change_in_formation_energy_meV": [387, 0, -378], "mean_distance_from_Cu_to_its_1_nearest_C_Å": [1.897, 1.903, 1.909], "mean_distance_from_C_to_its_4_nearest_Al_Å": [1.932, 1.941, 1.95]}, "charge_-1": {"change_in_formation_energy_meV": [445, 0, -437], "mean_distance_from_C_to_its_4_nearest_Al_Å": [1.898, 1.906, 1.914], "mean_distance_from_Cu_to_its_1_nearest_C_Å": [1.894, 1.899, 1.904]}, "(+1/0)_above_the_valence_band_eV": [3.612, 3.592, 3.571], "(0/-1)_above_the_valence_band_eV": [5.065, 5.007, 4.947]}, "biaxial_strain_on_(0 0 1)": {"strain_%": [-2.0, -1.0, 0.0, 1.0, 2.0], "stress_GPa": [-13.01, -6.29, 0.0, 5.88, 11.37], "volume_change_per_unit_strain": 1.52, "band_gap_eV": [8.594, 8.408, 8.17, 7.843, 7.519], "rise_of_the_valence_top_beyond_its_mean_slope_meV": [222, 88, 0, -2, -6], "charge_+1": {"change_in_formation_energy_meV": [485, 217, 0, -126, -254], "the_same_at_the_conduction_band_meV": [909, 455, 0, -453, -905], "mean_distance_from_C_to_its_1_nearest_Cu_Å": [1.872, 1.881, 1.889, 1.899, 1.908], "mean_distance_from_Cu_to_its_1_nearest_C_Å": [1.872, 1.881, 1.889, 1.899, 1.908]}, "charge_0": {"change_in_formation_energy_meV": [556, 273, 0, -265, -521], "mean_distance_from_Cu_to_its_1_nearest_C_Å": [1.888, 1.895, 1.903, 1.911, 1.919], "mean_distance_from_C_to_its_4_nearest_Al_Å": [1.922, 1.931, 1.941, 1.952, 1.962]}, "charge_-1": {"change_in_formation_energy_meV": [685, 364, 0, -449, -897], "mean_distance_from_C_to_its_4_nearest_Al_Å": [1.888, 1.897, 1.906, 1.916, 1.926], "mean_distance_from_Cu_to_its_1_nearest_C_Å": [1.889, 1.894, 1.899, 1.904, 1.91]}, "(+1/0)_above_the_valence_band_eV": [3.663, 3.649, 3.592, 3.454, 3.325], "(0/-1)_above_the_valence_band_eV": [5.136, 5.098, 5.007, 4.822, 4.631]}, "uniaxial_stress_along_[1 0 0]_unless_another_is_named": {"strain_%": [-1.0, 0.0, 1.0], "stress_GPa": [-4.3, 0.0, 4.23], "volume_change_per_unit_strain": 0.53, "band_gap_eV": [8.242, 8.17, 8.053], "rise_of_the_valence_top_beyond_its_mean_slope_meV": [40, 0, 0], "charge_+1": {"direction": ["[0 1 0]", null, "[1 0 0]"], "change_in_formation_energy_meV": [72, 0, -54], "the_same_at_the_conduction_band_meV": [144, 0, -170], "mean_distance_from_C_to_its_1_nearest_Cu_Å": [1.886, 1.889, 1.89], "mean_distance_from_Cu_to_its_1_nearest_C_Å": [1.886, 1.889, 1.89]}, "charge_0": {"direction": ["[0 1 0]", null, "[1 0 0]"], "change_in_formation_energy_meV": [71, 0, -114], "mean_distance_from_Cu_to_its_1_nearest_C_Å": [1.897, 1.903, 1.904], "mean_distance_from_C_to_its_4_nearest_Al_Å": [1.937, 1.941, 1.943]}, "charge_-1": {"direction": ["[1 1 0]", null, "[1 0 0]"], "change_in_formation_energy_meV": [105, 0, -178], "mean_distance_from_C_to_its_4_nearest_Al_Å": [1.903, 1.906, 1.909], "mean_distance_from_Cu_to_its_1_nearest_C_Å": [1.895, 1.899, 1.901]}, "(+1/0)_above_the_valence_band_eV": [3.591, 3.592, 3.532], "(0/-1)_above_the_valence_band_eV": [5.041, 5.007, 4.942]}}, "run_times": ["HSE06 relaxation and search for lower states of the perfect supercell, in the DFT code (190 atoms): 35 s on one H200.", "HSE06 relaxation and search for lower states, in the DFT code, 3 runs (191 atoms): 29 to 31 s each on one H100.", "HSE06 relaxations and searches for lower states under strain of the perfect supercell, in the DFT code (190 atoms): 43 s on one H100.", "HSE06 relaxations and searches for lower states under strain of the perfect supercell, in the DFT code, 4 runs (190 atoms): 38 to 74 s each on one H200.", "HSE06 relaxations and searches for lower states under strain, in the DFT code, 3 runs (191 atoms): 167 to 178 s each on one H100.", "DD-r²SCAN relaxation and search for lower states of the perfect supercell, in the DFT code (190 atoms): 36 s on one H200.", "DD-r²SCAN relaxation and search for lower states, in the DFT code, 3 runs (191 atoms): 43 to 50 s each on one H100.", "r²SCAN relaxation and search for lower states of the perfect supercell, in the DFT code (190 atoms): 118 s on 8 vCPUs (AMD EPYC).", "r²SCAN relaxation and search for lower states, in the DFT code, 3 runs (191 atoms): 230 to 296 s each on 8 vCPUs (AMD EPYC 9755)."]}